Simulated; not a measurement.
{"material": "I4₁md NbAs(103) on I-42d ZnCN₂(110)", "family": "metals on semiconductors and insulators", "design": {"substrate": "ZnCN2", "film": "NbAs", "fit": 1}, "method": "One abrupt interface between two stoichiometric slabs in vacuum, at 0 K, with the film strained to the substrate. Indices are on the axes of each space group's standard setting. Each crystal was relaxed beforehand in r²SCAN+rVV10 in VASP. The learned potential PET-MAD ranked its faces and endings, and with D3 chose the arrangement, and but for magnetic metals and some other magnets set the film's thinning and inner displacements and each slab's far face, which DFT holds as they are. r²SCAN+rVV10 in our DFT code (PAW, 480 eV, dipole correction) relaxed up to 6 Å on each side of the interface, and the same atoms of each slab alone, for up to three pairs of endings. The values are those of the pair with the highest work of separation less the cost of its two cuts, which is the potential's less what the bare slabs gain in DFT. Band edges are those of the unstrained bulk crystals in HSE06, plus any spin–orbit shift from r²SCAN in VASP, lined up by the atoms' potentials in each slab's middle, and followed to the interface along any field there.", "check_against_measurements": {"summary": "The barriers were compared with published measurements on 249 pairs, whatever face was measured and with a pair's two barriers related by its measured gap, and were 0.45 eV off for electrons and 0.53 for holes (root mean square), with the largest misses on wide gaps. Their differences between two substrates under one metal beat predicting none, though for electrons only narrowly without the gaps of over 5 eV, but those between two metals on one substrate didn't: they were 0.44 eV off against 0.38, though 70% of those measured at 0.2 eV or more had the right sign. The works were compared with those of 62 pairs, mostly from liquid drops on ceramics or glass and then raised by 28% (the median by which the solid metals' calculated surface energies exceed their liquids' measured surface tensions), and were 0.76 J/m² too high on average, most of all on nitrides, SiC and diamond, and their differences were worse than predicting none (1.04 against 0.54 J/m²). The dipole is unchecked. Where two metals' barriers were calculated to differ by 0.65 eV or more, the measured difference was typically a third of that, so a ranking of metals is the calculation's, and may not hold in real contacts. The 25 electron barriers that were calculated at 0.6 eV or less, with 1.5 eV or more for holes, were 0.5 eV too low on average. About a fifth of the library was added after this comparison: most of its magnets, ordered alloys and semimetals, every crystal of over 24 atoms, and those with Pr, Nd or a noble gas. Eleven electron barriers with those metals, seven of them Cr's, were then 0.77 eV off, or 0.43 without Cr on BN, which was 2.2 eV too low. Three more were stopped unfinished.", "properties": {"electron barrier": {"bar": "missed, with an error in a change of substrate of 0.63 eV, against a bar of 0.40 and 1.31 for predicting no change", "least_change_taken_as_resolved": "0.65 eV"}, "hole barrier": {"bar": "missed, with an error in a change of substrate of 0.80 eV, against a bar of 0.40 and 1.71 for predicting no change", "least_change_taken_as_resolved": "0.8 eV"}}, "failed": {"a barrier's change between two metals on one substrate": "an error of 0.44 eV, against a bar of 0.40 and 0.38 for predicting no change", "work of separation": "an error in a change of 1.04 J/m², against a bar of 0.45 and 0.54 for predicting no change"}}, "known_limit": "Against measurements of liquid metals on crystals with a gap, this method's works of separation did worse than predicting no change. They are those of ideal, clean faces, and can be many times the measured ones, above all on diamond, SiC and nitrides. Our DFT code often warns that a k-mesh, which is shifted off Γ, lacks the crystal's symmetry. For 107 bulk crystals with that warning, the HSE06 gaps were within 0.1 eV of VASP's. Its effect on the slabs is untested.", "warnings": ["Nothing tests how far the two crystals would react in time, or whether this interface could be grown. Other faces, endings or oxygen contents can give very different values."], "substrate": {"formula": "ZnCN2", "space_group": "I-42d", "lattice_lengths_A": [8.693, 8.693, 5.449], "face": "(110)", "cells_in_the_ending": 1, "outer_planes_before_relaxing": "N, ZnC at 0.5 Å, N₂ at 0.8 Å, ZnC at 1.1 Å", "on_the_relaxed_bare_face": "each element's outermost atom lies at a depth of 0.0 Å for N, 0.3 Å for C and 0.9 Å for Zn", "hse06_gap_eV": 4.92, "r2scan_rvv10_gap_without_spin_orbit_coupling_eV": 3.79, "spin_orbit_coupling_included": true, "bare_ionisation_energy_eV": 7.4, "bare_electron_affinity_eV": 2.48}, "film": {"formula": "NbAs", "space_group": "I4_1md", "lattice_lengths_A": [3.454, 3.454, 11.718], "face": "(103)", "cells_in_the_ending": 1, "outer_planes_before_relaxing": "As, NbAs at 0.7 Å, Nb at 1.3 Å, As at 2.6 Å", "on_the_relaxed_bare_face": "each element's outermost atom lies at a depth of 0.0 Å for As and 1.0 Å for Nb", "note": "The lattice lengths are the unstrained crystal's, and the bare levels the strained film's.", "bare_work_function_eV": 4.9}, "fit": "4 cells of NbAs(103) on 3 of ZnCN₂(110), with [010] along [1-1-1], in 100.5 Å² and 224 atoms; the film is strained by −2.6% and −4.5% in the plane and +2.8% along its normal", "values": {"electron_barrier_eV": 2.88, "hole_barrier_eV": 2.04, "work_of_separation_J_per_m2": 0.49, "shortest_distance_across_A": 2.23, "interface_dipole_eV": -0.46}, "standard_errors": {}, "definitions": {"electron_barrier_eV": "The substrate's conduction edge less the Fermi level.", "hole_barrier_eV": "The Fermi level less the substrate's valence edge.", "work_of_separation_J_per_m2": "The energy to part the interface into two relaxed slabs, with the film still strained.", "shortest_distance_across_A": "The shortest distance between an atom of the substrate and one of the film.", "interface_dipole_eV": "How far joining raises the film's levels against the substrate's, from where a common vacuum level puts them."}, "search": ["the learned potential PET-MAD, with D3's dispersion, relaxed 32 placings, and has a work of separation of 0.66 J/m² for this one", "ZnCN₂ ends, before relaxing and in one cell of its face, in N, ZnC at 0.5 Å, N₂ at 0.8 Å, ZnC at 1.1 Å", "NbAs ends, before relaxing and in one cell of its face, in As, NbAs at 0.7 Å, Nb at 1.3 Å, As at 2.6 Å"], "other_endings": [], "bonding": "shortest distance across 2.23 Å (Nb–N, the film's atom first); contacts within 1.17 times their covalent radii and 0.7 Å of both atoms' shortest: Nb–N 1.0 per nm² at 2.23 Å, As–Zn 3.0 per nm² at 2.54–2.81 Å", "structure": {"cell_A": [[-2.725, 6.147, 0.0], [-13.623, -6.147, 0.0], [0.0, 0.0, 44.8]], "symbols": "N C Zn N N Zn C N N C Zn N N Zn C N N C Zn N N Zn C N N C Zn N N Zn C N N C Zn N N Zn C N N C Zn N N Zn C N N C Zn N N Zn C N N C Zn N N Zn C N N C Zn N N Zn C N N C Zn N N Zn C N N C Zn N N Zn C N N C Zn N N Zn C N N C Zn N N Zn C N N C Zn N N Zn C N N C Zn N N Zn C N N C Zn N N Zn C N N C Zn N N Zn C N N C Zn N N Zn C N Nb Nb As As Nb Nb As As Nb Nb As As Nb Nb As As Nb Nb As As Nb Nb As As Nb Nb As As Nb Nb As As Nb Nb As As Nb Nb As As Nb Nb As As Nb Nb As As Nb Nb As As Nb Nb As As Nb Nb As As Nb Nb As As Nb Nb As As Nb Nb As As Nb Nb As As Nb Nb As As", "substrate_atoms": 144, "positions_from_the_learned_potential_A": [[-7.2, 1.43, 7.19], [-6.1, 1.83, 7.42], [-4.85, 4.11, 8.01], [-4.94, 2.26, 7.63], [-3.66, -0.87, 7.95], [-8.86, 1.15, 8.07], [-4.78, -1.21, 8.3], [-5.88, -1.47, 8.74], [-8.66, 1.42, 10.12], [-7.54, 1.14, 10.52], [-3.4, 4.97, 10.72], [-6.42, 0.79, 10.87], [-5.02, 3.85, 10.97], [-4.78, 1.84, 11.21], [-6.13, 4.22, 11.33], [-4.51, -1.6, 11.73], [-9.97, 1.61, 13.2], [-8.85, 1.95, 13.58], [-4.77, -1.82, 13.72], [-7.74, 2.33, 13.92], [-3.65, 5.41, 14.07], [-6.13, 1.26, 14.28], [-4.77, 5.02, 14.41], [-5.88, 4.69, 14.79], [-5.88, 1.46, 16.27], [-10.22, 1.13, 16.66], [-3.41, -1.26, 16.79], [-9.1, 0.74, 16.99], [-7.74, 3.81, 17.15], [-7.49, 1.82, 17.35], [-6.13, -1.95, 17.48], [-4.52, 4.53, 17.87], [-7.18, 1.63, 19.35], [-6.06, 1.92, 19.73], [-4.76, 4.29, 19.88], [-4.94, 2.28, 20.07], [-3.7, -0.83, 20.23], [-8.8, 1.21, 20.39], [-4.83, -1.18, 20.55], [-5.95, -1.48, 20.93], [-8.46, 1.32, 22.4], [-7.33, 1.05, 22.78], [-3.37, 4.93, 22.95], [-6.2, 0.7, 23.09], [-4.86, 3.68, 22.98], [-4.57, 1.78, 23.36], [-6.01, 4.07, 23.24], [-4.36, -1.71, 23.6], [-1.75, 1.43, 7.19], [-14.28, -4.32, 7.42], [-13.02, -2.03, 8.01], [-13.12, -3.89, 7.63], [-14.56, -0.87, 7.95], [-3.41, 1.15, 8.07], [-15.68, -1.21, 8.3], [-3.16, 4.68, 8.74], [-3.21, 1.42, 10.12], [-2.09, 1.14, 10.52], [-11.58, -1.18, 10.72], [-0.97, 0.79, 10.87], [-13.19, -2.3, 10.97], [-12.96, -4.31, 11.21], [-14.3, -1.92, 11.33], [-15.4, -1.6, 11.73], [-4.52, 1.61, 13.2], [-3.41, 1.95, 13.58], [-2.04, 4.33, 13.72], [-2.29, 2.33, 13.92], [-11.83, -0.74, 14.07], [-0.68, 1.26, 14.28], [-12.94, -1.13, 14.41], [-14.06, -1.46, 14.79], [-14.06, -4.69, 16.27], [-4.77, 1.13, 16.66], [-14.3, -1.26, 16.79], [-3.65, 0.74, 16.99], [-2.29, 3.81, 17.15], [-2.04, 1.82, 17.35], [-3.41, 4.2, 17.48], [-12.69, -1.61, 17.87], [-1.77, 1.57, 19.32], [-14.31, -4.24, 19.75], [-13.03, -1.85, 19.8], [-13.22, -3.83, 20.14], [-14.55, -0.7, 20.25], [-3.35, 1.14, 20.38], [-15.69, -0.99, 20.57], [-3.2, 4.94, 20.95], [-2.83, 1.36, 22.35], [-1.85, 1.15, 23.02], [-11.53, -1.31, 22.7], [-0.87, 0.87, 23.75], [-13.19, -2.25, 23.3], [-12.76, -4.2, 23.76], [-14.32, -1.96, 23.67], [-15.46, -1.76, 24.08], [-12.65, 1.43, 7.19], [-11.55, 1.83, 7.42], [-7.57, -2.03, 8.01], [-10.39, 2.26, 7.63], [-9.11, -0.87, 7.95], [-11.58, -4.99, 8.07], [-10.23, -1.21, 8.3], [-11.33, -1.47, 8.74], [-11.38, -4.73, 10.12], [-12.99, 1.14, 10.52], [-6.13, -1.18, 10.72], [-11.87, 0.79, 10.87], [-7.75, -2.3, 10.97], [-10.23, 1.84, 11.21], [-8.85, -1.92, 11.33], [-9.96, -1.6, 11.73], [-12.69, -4.53, 13.2], [-11.58, -4.2, 13.58], [-10.22, -1.82, 13.72], [-10.46, -3.81, 13.92], [-6.38, -0.74, 14.07], [-11.58, 1.26, 14.28], [-7.49, -1.13, 14.41], [-8.61, -1.46, 14.79], [-11.33, 1.46, 16.27], [-12.94, -5.02, 16.66], [-8.85, -1.26, 16.79], [-14.55, 0.74, 16.99], [-10.46, -2.33, 17.15], [-10.22, -4.33, 17.35], [-11.58, -1.95, 17.48], [-7.24, -1.61, 17.87], [-12.69, 1.64, 19.38], [-11.57, 1.93, 19.76], [-7.52, -1.87, 19.82], [-10.45, 2.28, 20.1], [-9.12, -0.75, 20.09], [-11.57, -4.84, 20.47], [-10.24, -1.15, 20.37], [-11.35, -1.51, 20.72], [-11.33, -4.7, 22.54], [-12.89, 1.1, 22.74], [-6.09, -1.35, 22.94], [-11.74, 0.7, 22.84], [-7.45, -2.55, 23.83], [-10.08, 1.59, 23.45], [-8.6, -2.17, 23.46], [-9.69, -1.81, 23.16], [-9.61, -2.67, 37.31], [-15.51, 0.19, 36.83], [-13.39, 1.18, 37.61], [-10.29, 2.55, 36.2], [-11.45, -3.49, 35.36], [-8.65, -2.24, 34.29], [-15.14, 0.38, 34.37], [-12.4, 1.61, 33.68], [-13.54, -4.43, 32.42], [-10.68, -3.15, 31.68], [-8.37, -2.1, 31.73], [-14.38, 0.72, 30.97], [-10.81, 2.34, 29.8], [-12.71, -4.07, 28.95], [-10.41, -3.0, 29.11], [-7.53, -1.74, 28.41], [-12.81, 1.42, 27.19], [-10.0, 2.84, 26.37], [-12.41, -3.93, 26.3], [-9.64, -2.61, 25.9], [-4.85, 5.02, 37.31], [-8.01, 1.73, 36.83], [-5.9, 2.71, 37.61], [-2.8, 4.09, 36.2], [-6.68, 4.19, 35.36], [-3.88, 5.45, 34.29], [-7.65, 1.91, 34.37], [-4.91, 3.15, 33.68], [-8.77, 3.25, 32.42], [-5.92, 4.53, 31.68], [-3.6, 5.58, 31.73], [-6.89, 2.25, 30.97], [-3.28, 3.87, 29.76], [-7.92, 3.63, 29.02], [-5.61, 4.67, 29.12], [-2.8, 5.94, 28.23], [-5.35, 2.92, 27.2], [-2.42, 4.22, 26.25], [-7.65, 3.75, 26.38], [-4.79, 4.97, 25.82], [-10.98, 0.41, 37.31], [-14.14, -2.88, 36.83], [-12.03, -1.9, 37.61], [-8.93, -0.52, 36.2], [-12.81, -0.42, 35.36], [-10.01, 0.84, 34.29], [-13.78, -2.7, 34.37], [-11.04, -1.46, 33.68], [-14.9, -1.36, 32.42], [-12.05, -0.08, 31.68], [-9.73, 0.97, 31.73], [-13.02, -2.36, 30.97], [-9.44, -0.72, 29.78], [-14.09, -1.0, 29.0], [-11.78, 0.07, 29.13], [-8.93, 1.39, 28.35], [-11.5, -1.61, 27.2], [-8.59, -0.38, 26.59], [-13.78, -0.8, 26.44], [-10.82, 0.5, 25.73], [-3.48, 1.94, 37.31], [-6.65, -1.35, 36.83], [-4.54, -0.36, 37.61], [-1.44, 1.01, 36.2], [-5.32, 1.12, 35.36], [-2.52, 2.37, 34.29], [-6.29, -1.16, 34.37], [-3.55, 0.07, 33.68], [-7.41, 0.18, 32.42], [-4.55, 1.46, 31.68], [-2.24, 2.51, 31.73], [-5.52, -0.82, 30.97], [-1.92, 0.8, 29.75], [-6.57, 0.56, 29.02], [-4.25, 1.59, 29.13], [-1.44, 2.85, 28.22], [-3.97, -0.12, 27.19], [-1.14, 1.12, 26.26], [-6.31, 0.65, 26.38], [-3.52, 1.92, 25.6]], "relaxed_positions_A": [[-7.2, 1.43, 7.19], [-6.1, 1.83, 7.42], [-4.85, 4.11, 8.01], [-4.94, 2.26, 7.63], [-3.66, -0.87, 7.95], [-8.86, 1.15, 8.07], [-4.78, -1.21, 8.3], [-5.88, -1.47, 8.74], [-8.66, 1.42, 10.12], [-7.54, 1.14, 10.52], [-3.4, 4.97, 10.72], [-6.42, 0.79, 10.87], [-5.02, 3.85, 10.97], [-4.78, 1.84, 11.21], [-6.13, 4.22, 11.33], [-4.51, -1.6, 11.73], [-9.97, 1.61, 13.2], [-8.85, 1.95, 13.58], [-4.77, -1.82, 13.72], [-7.74, 2.33, 13.92], [-3.65, 5.41, 14.07], [-6.13, 1.26, 14.28], [-4.77, 5.02, 14.41], [-5.88, 4.69, 14.79], [-5.88, 1.46, 16.27], [-10.22, 1.13, 16.66], [-3.41, -1.26, 16.79], [-9.1, 0.74, 16.99], [-7.74, 3.81, 17.15], [-7.49, 1.82, 17.35], [-6.13, -1.95, 17.48], [-4.52, 4.53, 17.87], [-7.19, 1.62, 19.35], [-6.07, 1.93, 19.73], [-4.74, 4.3, 19.89], [-4.94, 2.29, 20.07], [-3.64, -0.78, 20.2], [-8.8, 1.22, 20.42], [-4.78, -1.13, 20.49], [-5.9, -1.43, 20.85], [-8.47, 1.34, 22.43], [-7.33, 1.08, 22.81], [-3.38, 4.9, 22.99], [-6.2, 0.73, 23.13], [-4.91, 3.69, 23.06], [-4.56, 1.79, 23.44], [-6.05, 4.1, 23.33], [-4.4, -1.66, 23.68], [-1.75, 1.43, 7.19], [-14.28, -4.32, 7.42], [-13.02, -2.03, 8.01], [-13.12, -3.89, 7.63], [-14.56, -0.87, 7.95], [-3.41, 1.15, 8.07], [-15.68, -1.21, 8.3], [-3.16, 4.68, 8.74], [-3.21, 1.42, 10.12], [-2.09, 1.14, 10.52], [-11.58, -1.18, 10.72], [-0.97, 0.79, 10.87], [-13.19, -2.3, 10.97], [-12.96, -4.31, 11.21], [-14.3, -1.92, 11.33], [-15.4, -1.6, 11.73], [-4.52, 1.61, 13.2], [-3.41, 1.95, 13.58], [-2.04, 4.33, 13.72], [-2.29, 2.33, 13.92], [-11.83, -0.74, 14.07], [-0.68, 1.26, 14.28], [-12.94, -1.13, 14.41], [-14.06, -1.46, 14.79], [-14.06, -4.69, 16.27], [-4.77, 1.13, 16.66], [-14.3, -1.26, 16.79], [-3.65, 0.74, 16.99], [-2.29, 3.81, 17.15], [-2.04, 1.82, 17.35], [-3.41, 4.2, 17.48], [-12.69, -1.61, 17.87], [-1.76, 1.59, 19.32], [-14.3, -4.19, 19.75], [-13.03, -1.78, 19.81], [-13.22, -3.77, 20.14], [-14.56, -0.64, 20.24], [-3.35, 1.19, 20.41], [-15.67, -1.0, 20.58], [-3.17, 4.85, 20.98], [-2.89, 1.4, 22.38], [-1.84, 1.14, 22.93], [-11.64, -1.27, 22.74], [-0.81, 0.79, 23.51], [-13.25, -2.25, 23.35], [-12.81, -4.21, 23.79], [-14.37, -1.98, 23.75], [-15.5, -1.79, 24.2], [-12.65, 1.43, 7.19], [-11.55, 1.83, 7.42], [-7.57, -2.03, 8.01], [-10.39, 2.26, 7.63], [-9.11, -0.87, 7.95], [-11.58, -4.99, 8.07], [-10.23, -1.21, 8.3], [-11.33, -1.47, 8.74], [-11.38, -4.73, 10.12], [-12.99, 1.14, 10.52], [-6.13, -1.18, 10.72], [-11.87, 0.79, 10.87], [-7.75, -2.3, 10.97], [-10.23, 1.84, 11.21], [-8.85, -1.92, 11.33], [-9.96, -1.6, 11.73], [-12.69, -4.53, 13.2], [-11.58, -4.2, 13.58], [-10.22, -1.82, 13.72], [-10.46, -3.81, 13.92], [-6.38, -0.74, 14.07], [-11.58, 1.26, 14.28], [-7.49, -1.13, 14.41], [-8.61, -1.46, 14.79], [-11.33, 1.46, 16.27], [-12.94, -5.02, 16.66], [-8.85, -1.26, 16.79], [-14.55, 0.74, 16.99], [-10.46, -2.33, 17.15], [-10.22, -4.33, 17.35], [-11.58, -1.95, 17.48], [-7.24, -1.61, 17.87], [-12.69, 1.66, 19.38], [-11.56, 1.94, 19.76], [-7.52, -1.85, 19.84], [-10.43, 2.29, 20.09], [-9.12, -0.76, 20.15], [-11.58, -4.79, 20.48], [-10.25, -1.12, 20.42], [-11.38, -1.43, 20.76], [-11.37, -4.65, 22.54], [-12.94, 1.15, 22.78], [-6.07, -1.3, 22.87], [-11.79, 0.74, 22.92], [-7.56, -2.47, 23.31], [-10.13, 1.72, 23.37], [-8.75, -2.07, 23.23], [-9.88, -1.73, 23.32], [-9.63, -2.72, 37.47], [-15.52, 0.14, 36.99], [-13.4, 1.12, 37.77], [-10.31, 2.5, 36.36], [-11.46, -3.54, 35.52], [-8.66, -2.29, 34.45], [-15.15, 0.32, 34.52], [-12.41, 1.55, 33.84], [-13.55, -4.49, 32.58], [-10.7, -3.21, 31.84], [-8.38, -2.15, 31.89], [-14.39, 0.66, 31.13], [-10.81, 2.29, 29.95], [-12.72, -4.12, 29.09], [-10.42, -3.06, 29.24], [-7.52, -1.77, 28.59], [-12.77, 1.42, 27.28], [-9.92, 2.7, 26.69], [-12.4, -3.95, 26.37], [-9.45, -2.62, 25.95], [-4.86, 4.96, 37.47], [-8.03, 1.67, 36.99], [-5.91, 2.66, 37.77], [-2.81, 4.03, 36.36], [-6.69, 4.14, 35.52], [-3.89, 5.39, 34.45], [-7.66, 1.86, 34.52], [-4.92, 3.09, 33.84], [-8.78, 3.2, 32.58], [-5.93, 4.48, 31.84], [-3.61, 5.53, 31.89], [-6.9, 2.2, 31.13], [-3.28, 3.83, 29.93], [-7.91, 3.58, 29.19], [-5.61, 4.62, 29.24], [-2.77, 5.89, 28.41], [-5.3, 2.93, 27.28], [-2.34, 4.21, 26.37], [-7.64, 3.72, 26.52], [-4.71, 4.99, 25.9], [-10.99, 0.35, 37.47], [-14.16, -2.94, 36.99], [-12.04, -1.95, 37.77], [-8.94, -0.58, 36.36], [-12.82, -0.47, 35.52], [-10.02, 0.78, 34.45], [-13.79, -2.75, 34.52], [-11.05, -1.52, 33.84], [-14.91, -1.41, 32.58], [-12.06, -0.13, 31.84], [-9.74, 0.92, 31.89], [-13.03, -2.41, 31.13], [-9.44, -0.78, 29.95], [-14.08, -1.05, 29.15], [-11.78, 0.02, 29.23], [-8.89, 1.32, 28.58], [-11.42, -1.65, 27.28], [-8.56, -0.39, 26.73], [-13.7, -0.83, 26.55], [-10.75, 0.48, 25.81], [-3.5, 1.89, 37.47], [-6.66, -1.4, 36.99], [-4.55, -0.41, 37.77], [-1.45, 0.96, 36.36], [-5.33, 1.07, 35.52], [-2.53, 2.32, 34.45], [-6.3, -1.21, 34.52], [-3.56, 0.02, 33.84], [-7.42, 0.12, 32.58], [-4.57, 1.4, 31.84], [-2.25, 2.46, 31.89], [-5.54, -0.87, 31.13], [-1.92, 0.76, 29.9], [-6.55, 0.51, 29.17], [-4.25, 1.56, 29.24], [-1.44, 2.84, 28.42], [-3.93, -0.16, 27.3], [-1.12, 1.14, 26.53], [-6.27, 0.63, 26.5], [-3.44, 1.91, 25.71]], "largest_force_eV_per_A": 0.065}, "run_times": ["structure search with the learned potential PET-MAD and D3 (224 atoms): 747 s on 16 vCPUs (AMD EPYC).", "r²SCAN+rVV10 potentials and edges of a bulk crystal in our DFT code (16 atoms): 10 s on 16 vCPUs (AMD EPYC).", "HSE06 band edges of a bulk crystal in our DFT code (16 atoms): 15 s on 16 vCPUs (AMD EPYC).", "r²SCAN+rVV10 relaxation of a slab in our DFT code, 3 runs (80 to 224 atoms): 203 to 1,892 s each on 16 vCPUs (AMD EPYC).", "r²SCAN+rVV10 single point of a slab in our DFT code (224 atoms): 217 s on 60 vCPUs (AMD EPYC).", "r²SCAN+rVV10 single point of a slab in our DFT code, 2 runs (80 to 144 atoms): 70 to 135 s each on 16 vCPUs (AMD EPYC)."]}